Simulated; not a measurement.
{"material": "R-3m MgAl₂Se₄(0001) on R-3m Bi₂Te₂Se(0001)", "family": "junctions of semiconductors and insulators", "design": {"substrate": "Bi2Te2Se", "film": "MgAl2Se4", "fit": 1}, "method": "One abrupt interface between two stoichiometric slabs in vacuum, at 0 K, with the film strained to the substrate. Indices are on the axes of each space group's standard setting. Each crystal was relaxed beforehand in r²SCAN+rVV10 in VASP. The learned potential PET-MAD ranked its faces and endings, and with D3 chose the arrangement, and but for magnetic metals and some other magnets set the film's thinning and inner displacements and each slab's far face, which DFT holds as they are. r²SCAN+rVV10 in our DFT code (PAW, 480 eV, dipole correction) relaxed up to 6 Å on each side of the interface, and the same atoms of each slab alone, for up to three pairs of endings. The values are those of the pair with the highest work of separation less the cost of its two cuts, which is the potential's less what the bare slabs gain in DFT. Band edges are those of the unstrained bulk crystals in HSE06, plus any spin–orbit shift, lined up by the atoms' potentials in each slab's middle, and followed to the interface along any field there. The spin–orbit shifts of Bi₂Te₂Se are HSE06's own, on that build. They're how far the whole zone's edges move, against the mean potential, when the coupling is turned on. The spin–orbit shifts of MgAl₂Se₄ are from r²SCAN in VASP.", "check_against_measurements": {"summary": "The valence offsets were compared with published measurements on 103 pairs, whatever face was measured, and the conduction offsets on 40, many of them derived from measured gaps. They were 0.91 and 0.93 eV off (root mean square). Half of the valence offsets were within 0.38 eV, but 19 missed by over 1 eV, and the worst by 3.9 eV. Sorted afterwards, those with a face that is said to be made neutral by a partly filled plane, or with a warning of a field, did no better than predicting no change, and those with a gap of over 6 eV were about 1.2 eV off. The work and the dipole are unchecked. About a fifth of the library was added after this comparison: most of its magnets, ordered alloys and semimetals, every crystal of over 24 atoms, and those with Pr, Nd or a noble gas.", "properties": {"valence offset": {"bar": "missed, with a mean error in a change of 0.92 eV, against a bar of 0.35 and 1.76 for predicting no change", "least_change_taken_as_resolved": "0.95 eV"}, "conduction offset": {"bar": "missed, with a mean error in a change of 0.70 eV, against a bar of 0.35 and 1.42 for predicting no change", "least_change_taken_as_resolved": "0.95 eV"}}}, "known_limit": "Our DFT code often warns that a k-mesh, which is shifted off Γ, lacks the crystal's symmetry. For 107 bulk crystals with that warning, the HSE06 gaps were within 0.1 eV of VASP's. Its effect on the slabs is untested.", "warnings": ["Nothing tests how far the two crystals would react in time, or whether this interface could be grown. Other faces, endings or oxygen contents can give very different values."], "caution": "Some of these results are doubtful; see the notes after them.", "substrate": {"formula": "Bi2Te2Se", "space_group": "R-3m", "lattice_lengths_A": [4.306, 4.306, 30.945], "face": "(0001)", "cells_in_the_ending": 1, "outer_planes_before_relaxing": "Te, Bi at 1.8 Å", "on_the_relaxed_bare_face": "each element's outermost atom lies at a depth of 0.0 Å for Te, 1.8 Å for Bi and 3.6 Å for Se", "hse06_gap_eV": 0.24, "r2scan_rvv10_gap_without_spin_orbit_coupling_eV": 0.54, "spin_orbit_coupling_included": true, "bare_ionisation_energy_eV": 5.41, "bare_electron_affinity_eV": 5.17}, "film": {"formula": "MgAl2Se4", "space_group": "R-3m", "lattice_lengths_A": [3.874, 3.874, 38.571], "face": "(0001)", "cells_in_the_ending": 1, "outer_planes_before_relaxing": "Se, Al at 1.1 Å", "on_the_relaxed_bare_face": "each element's outermost atom lies at a depth of 0.0 Å for Se, 1.1 Å for Al and 4.9 Å for Mg", "note": "The lattice lengths are the unstrained crystal's, and the bare levels the strained film's.", "hse06_gap_eV": 1.96, "r2scan_rvv10_gap_without_spin_orbit_coupling_eV": 1.75, "spin_orbit_coupling_included": true, "bare_ionisation_energy_eV": 5.25, "bare_electron_affinity_eV": 3.29}, "fit": "4 cells of MgAl₂Se₄(0001) on 3 of Bi₂Te₂Se(0001), with [11-20] along [10-10], in 48.2 Å² and 101 atoms; the film is strained by −3.7% and −3.7% in the plane and +2.4% along its normal", "values": {"valence_offset_eV": 0.07, "conduction_offset_eV": 1.79, "work_of_separation_J_per_m2": 0.21, "shortest_distance_across_A": 3.75, "interface_dipole_eV": -0.09, "alignment": "between types I and II, as the two valence edges are nearly level"}, "standard_errors": {}, "definitions": {"valence_offset_eV": "The film's valence edge less the substrate's.", "conduction_offset_eV": "The film's conduction edge less the substrate's.", "work_of_separation_J_per_m2": "The energy to part the interface into two relaxed slabs, with the film still strained.", "shortest_distance_across_A": "The shortest distance between an atom of the substrate and one of the film.", "interface_dipole_eV": "How far joining raises the film's levels against the substrate's, from where a common vacuum level puts them."}, "search": ["the learned potential PET-MAD, with D3's dispersion, relaxed 32 placings, and has a work of separation of 0.22 J/m² for this one", "Bi₂Te₂Se ends, before relaxing and in one cell of its face, in Te, Bi at 1.8 Å", "MgAl₂Se₄ ends, before relaxing and in one cell of its face, in Se, Al at 1.1 Å"], "other_endings": [], "bonding": "shortest distance across 3.75 Å (Se–Te, the film's atom first); contacts within 1.17 times their covalent radii and 0.7 Å of both atoms' shortest: none", "structure": {"cell_A": [[0.0, 7.459, 0.0], [-6.459, -3.729, 0.0], [0.0, 0.0, 69.12]], "symbols": "Te Bi Se Bi Te Te Bi Se Bi Te Te Bi Se Bi Te Te Bi Se Bi Te Te Bi Se Bi Te Te Bi Se Bi Te Te Bi Se Bi Te Te Bi Se Bi Te Te Bi Se Bi Te Se Al Se Mg Se Al Se Se Al Se Mg Se Al Se Se Al Se Mg Se Al Se Se Al Se Mg Se Al Se Se Al Se Mg Se Al Se Se Al Se Mg Se Al Se Se Al Se Mg Se Al Se Se Al Se Mg Se Al Se", "substrate_atoms": 45, "positions_from_the_learned_potential_A": [[-4.3, 0.0, 7.41], [-2.15, 1.25, 9.16], [-4.3, 2.49, 11.01], [-0.0, 0.0, 12.85], [-2.15, 1.24, 14.61], [-4.31, 2.49, 17.71], [-0.0, 0.0, 19.47], [-2.15, 1.24, 21.32], [-4.31, 2.49, 23.16], [-2.15, 3.73, 24.92], [-2.15, 1.24, 28.03], [-4.31, 2.49, 29.79], [-4.32, -0.01, 31.62], [-2.16, 1.24, 33.45], [-4.29, 2.47, 35.22], [-6.45, 3.73, 7.41], [-4.3, -2.48, 9.16], [-6.45, -1.24, 11.01], [-2.15, 3.73, 12.85], [-4.31, -2.49, 14.61], [-6.46, -1.24, 17.71], [-2.15, 3.73, 19.47], [-4.31, -2.49, 21.32], [-0.0, 2.49, 23.16], [-4.31, -0.0, 24.92], [-4.31, -2.49, 28.03], [-0.0, 2.49, 29.79], [-6.45, 3.72, 31.62], [-4.32, -2.49, 33.48], [-0.03, 2.48, 35.22], [-2.14, 3.73, 7.41], [-6.45, 1.25, 9.16], [-2.15, -1.24, 11.01], [-4.31, 0.0, 12.85], [-0.0, 4.97, 14.61], [-2.15, -1.24, 17.71], [-4.31, 0.0, 19.47], [-0.0, 4.97, 21.32], [-2.15, -1.24, 23.16], [-0.0, -0.0, 24.92], [-6.46, 1.24, 28.03], [-2.15, -1.24, 29.79], [-2.15, 3.75, 31.62], [-0.01, 4.97, 33.48], [-2.16, -1.22, 35.2], [-3.26, 3.51, 61.71], [-4.34, -2.08, 60.59], [-4.35, -2.06, 58.31], [-3.27, 3.54, 56.84], [-2.19, 5.4, 55.35], [-5.42, 3.53, 53.08], [-3.26, 3.53, 51.96], [-2.19, 5.4, 48.55], [-3.26, 3.54, 47.43], [-3.27, 3.53, 45.15], [-5.42, 3.54, 43.67], [-4.35, -2.06, 42.2], [-4.35, -2.08, 39.92], [-5.42, 3.53, 38.8], [-3.26, -0.22, 61.71], [-4.34, 1.65, 60.59], [-4.35, 1.67, 58.31], [-3.27, -0.19, 56.84], [-2.19, 1.67, 55.35], [-5.42, -0.2, 53.08], [-3.26, -0.2, 51.96], [-2.19, 1.67, 48.55], [-3.26, -0.19, 47.43], [-3.27, -0.2, 45.15], [-5.42, -0.19, 43.67], [-4.34, 1.67, 42.18], [-4.33, 1.66, 39.91], [-5.4, -0.2, 38.8], [-0.03, 5.38, 61.71], [-1.11, -0.22, 60.59], [-1.12, -0.2, 58.31], [-0.04, 5.4, 56.84], [-5.42, 3.54, 55.35], [-2.19, 5.4, 53.08], [-0.03, 5.4, 51.96], [-5.42, 3.54, 48.55], [-0.03, 5.4, 47.43], [-0.04, 5.4, 45.15], [-2.19, 5.4, 43.67], [-1.12, -0.2, 42.19], [-1.12, -0.21, 39.91], [-2.19, 5.36, 38.82], [-0.03, 1.65, 61.71], [-1.11, 3.51, 60.59], [-1.12, 3.53, 58.31], [-0.04, 1.67, 56.84], [-5.42, -0.19, 55.35], [-2.19, 1.67, 53.08], [-0.03, 1.67, 51.96], [-5.42, -0.19, 48.55], [-0.03, 1.67, 47.43], [-0.04, 1.67, 45.15], [-2.19, 1.67, 43.67], [-1.11, 3.53, 42.19], [-1.1, 3.5, 39.91], [-2.18, 1.65, 38.78]], "relaxed_positions_A": [[-4.3, 0.0, 7.41], [-2.15, 1.25, 9.16], [-4.3, 2.49, 11.01], [0.0, 0.0, 12.85], [-2.15, 1.24, 14.61], [-4.31, 2.49, 17.71], [0.0, 0.0, 19.47], [-2.15, 1.24, 21.32], [-4.31, 2.49, 23.16], [-2.15, 3.73, 24.92], [-2.15, 1.24, 28.03], [-4.31, 2.49, 29.79], [-4.32, -0.01, 31.63], [-2.16, 1.25, 33.47], [-4.29, 2.48, 35.23], [-6.45, 3.73, 7.41], [-4.3, -2.48, 9.16], [-6.45, -1.24, 11.01], [-2.15, 3.73, 12.85], [-4.31, -2.49, 14.61], [-6.46, -1.24, 17.71], [-2.15, 3.73, 19.47], [-4.31, -2.49, 21.32], [0.0, 2.49, 23.16], [-4.31, 0.0, 24.92], [-4.31, -2.49, 28.03], [0.0, 2.49, 29.79], [-6.45, 3.72, 31.64], [-4.3, -2.48, 33.49], [-0.02, 2.46, 35.22], [-2.14, 3.73, 7.41], [-6.45, 1.25, 9.16], [-2.15, -1.24, 11.01], [-4.31, 0.0, 12.85], [0.0, 4.97, 14.61], [-2.15, -1.24, 17.71], [-4.31, 0.0, 19.47], [0.0, 4.97, 21.32], [-2.15, -1.24, 23.16], [0.0, 0.0, 24.92], [-6.46, 1.24, 28.03], [-2.15, -1.24, 29.79], [-2.15, 3.75, 31.63], [0.01, 4.97, 33.49], [-2.14, -1.21, 35.21], [-3.26, 3.5, 61.76], [-4.34, -2.09, 60.64], [-4.34, -2.07, 58.37], [-3.27, 3.52, 56.89], [-2.19, 5.39, 55.41], [-5.41, 3.52, 53.13], [-3.26, 3.52, 52.01], [-2.19, 5.39, 48.6], [-3.26, 3.52, 47.48], [-3.27, 3.52, 45.2], [-5.42, 3.52, 43.72], [-4.34, -2.07, 42.24], [-4.35, -2.07, 39.96], [-5.43, 3.53, 38.83], [-3.26, -0.23, 61.76], [-4.34, 1.64, 60.64], [-4.34, 1.66, 58.37], [-3.27, -0.21, 56.89], [-2.19, 1.66, 55.41], [-5.41, -0.21, 53.13], [-3.26, -0.21, 52.01], [-2.19, 1.66, 48.6], [-3.26, -0.21, 47.48], [-3.27, -0.21, 45.2], [-5.42, -0.21, 43.72], [-4.34, 1.66, 42.23], [-4.34, 1.67, 39.95], [-5.41, -0.2, 38.83], [-0.03, 5.37, 61.76], [-1.11, -0.23, 60.64], [-1.11, -0.21, 58.37], [-0.04, 5.39, 56.89], [-5.42, 3.52, 55.41], [-2.18, 5.39, 53.13], [-0.03, 5.39, 52.01], [-5.41, 3.52, 48.6], [-0.03, 5.39, 47.48], [-0.04, 5.39, 45.2], [-2.19, 5.39, 43.72], [-1.12, -0.21, 42.23], [-1.12, -0.21, 39.96], [-2.19, 5.37, 38.85], [-0.03, 1.64, 61.76], [-1.11, 3.5, 60.64], [-1.11, 3.52, 58.37], [-0.04, 1.66, 56.89], [-5.42, -0.21, 55.41], [-2.18, 1.66, 53.13], [-0.03, 1.66, 52.01], [-5.41, -0.21, 48.6], [-0.03, 1.66, 47.48], [-0.04, 1.66, 45.2], [-2.19, 1.66, 43.72], [-1.11, 3.52, 42.23], [-1.11, 3.51, 39.96], [-2.19, 1.66, 38.82]], "largest_force_eV_per_A": 0.078}, "notes_on_the_results": {"warnings": ["Spin–orbit coupling may close or invert Bi₂Te₂Se's gap, so its edges may be out by a few tenths of an eV.", "The comparison with measurements had no search of the whole zone, and took every spin–orbit shift from r²SCAN, so it doesn't test how the edges of Bi₂Te₂Se are found here."]}, "run_times": ["structure search with the learned potential PET-MAD and D3 (101 atoms): 164 s on 16 vCPUs (AMD EPYC).", "r²SCAN+rVV10 potentials and edges of a bulk crystal in our DFT code, 2 runs (5 to 7 atoms): 8 to 10 s each on 16 vCPUs (AMD EPYC).", "HSE06 band edges of a bulk crystal in our DFT code, 2 runs (5 to 7 atoms): 10 s each on 16 vCPUs (AMD EPYC).", "r²SCAN+rVV10 relaxation of a slab in our DFT code, 3 runs (45 to 101 atoms): 85 to 719 s each on 16 vCPUs (AMD EPYC, Intel Xeon).", "r²SCAN+rVV10 single point of a slab in our DFT code, 3 runs (45 to 101 atoms): 42 to 155 s each on 16 vCPUs (AMD EPYC).", "HSE06 band edges of Bi₂Te₂Se, at listed points and over the zone, in our DFT code (5 atoms): 17 s on 16 vCPUs (Intel Xeon).", "HSE06 band edges of Bi₂Te₂Se over the zone, without and with spin–orbit coupling, each started from r²SCAN, in our DFT code (5 atoms): 172 s on 16 vCPUs (Intel Xeon).", "HSE06 band edges of MgAl₂Se₄, at listed points and over the zone, in our DFT code (7 atoms): 17 s on 16 vCPUs (AMD EPYC)."]}